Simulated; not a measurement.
{"series": "Reactions with CH3OH in the gas: protolysis, by its H–CH3O, at a precursor's F", "what_changes": "the precursor, which may be a fragment of one or the product of its earlier exchanges, and may never have been made", "about": "These values are gathered from the members' own records, and the series may have further members that aren't given here. A pair of members is compared in the methods that have both. The methods disagree on it if two put it in opposite orders, each by more than any stated margin, and it's otherwise too close to tell if one is within that margin. Signs are counted likewise. A percentage is null where the mean size is within the margin. Agreement between methods doesn't show that they're right.", "quantities": [{"quantity": "the reaction's enthalpy at 298 K, in kJ/mol", "methods_and_checks": ["Single points in def2-TZVPD in PySCF, on ωB97X-D3(BJ) structures (or in a few cases ωB97X-V's) that the learned potential OrbMol-v2 proposed, with harmonic thermal terms. Each is one reaction of free molecules in the gas, which was listed by rule, and the pair may react faster in another way. Against measurements on small molecules, ωB97M-V missed three of our five marks. Its reaction enthalpies are off by 7 kJ/mol on average (8%) in 27 cases with no transition metal, which passed, and by 20 (24%) in 14 with one, which missed. Its 16 rates of abstraction are off threefold on average, which passed. Its 12 other rates are off twentyfold, and their changes between like cases by 106%, which missed. The worst are its only two of transition metals: Ti(NMe2)4 with NH3 is ten million times too slow, for no known reason, and Fe(CO)4 with H2, which changes spin, 20,000 times too fast. Its 20 activation energies are off by 7 kJ/mol (42%), which missed. In that order CCSD(T), which lacks that Ti case, is off by 6%, 16%, elevenfold, eightfold and 21%. Four more cases have no calculated rate. Nearly all the rates are of silanes and germanes, and none is of Mo, W, Ru, Rh or Ir, nor of an exchange between centres, a silylation, an addition to an oxo or a transfer of O."], "members": [{"member": "Al(CH3O)2F + CH3OH → Al(CH3O)3 + HF", "ωB97M-V": 47.2, "PW6B95-D3(BJ)": 48.2, "PBE0-D3(BJ)": 46.6, "r²SCAN-D4": 49.2}, {"member": "Al(CH3O)F2 + CH3OH → Al(CH3O)2F + HF", "note": "Its own record has doubts.", "ωB97M-V": 44.5, "PW6B95-D3(BJ)": 45.1, "PBE0-D3(BJ)": 43.7, "r²SCAN-D4": 46.4}, {"member": "AlF3 + CH3OH → Al(CH3O)F2 + HF", "note": "Its own record has doubts.", "ωB97M-V": 40.9, "PW6B95-D3(BJ)": 41.0, "PBE0-D3(BJ)": 40.1, "r²SCAN-D4": 42.7}, {"member": "Ga(CH3O)2F + CH3OH → Ga(CH3O)3 + HF", "ωB97M-V": 29.5, "PW6B95-D3(BJ)": 31.2, "PBE0-D3(BJ)": 29.1, "r²SCAN-D4": 31.1}, {"member": "Ga(CH3O)F2 + CH3OH → Ga(CH3O)2F + HF", "ωB97M-V": 23.9, "PW6B95-D3(BJ)": 24.5, "PBE0-D3(BJ)": 23.2, "r²SCAN-D4": 24.7}, {"member": "GaF3 + CH3OH → Ga(CH3O)F2 + HF", "note": "Its own record has doubts.", "ωB97M-V": 18.8, "PW6B95-D3(BJ)": 18.9, "PBE0-D3(BJ)": 17.9, "r²SCAN-D4": 19.3}, {"member": "Hf(CH3O)3F + CH3OH → Hf(CH3O)4 + HF", "ωB97M-V": 48.6, "PW6B95-D3(BJ)": 47.4, "PBE0-D3(BJ)": 47.2, "r²SCAN-D4": 51.2}, {"member": "HfF4 + CH3OH → Hf(CH3O)F3 + HF", "ωB97M-V": 29.8, "PW6B95-D3(BJ)": 27.4, "PBE0-D3(BJ)": 28.5, "r²SCAN-D4": 33.6}, {"member": "In(CH3O)2F + CH3OH → In(CH3O)3 + HF", "ωB97M-V": 37.5, "PW6B95-D3(BJ)": 38.6, "PBE0-D3(BJ)": 36.1, "r²SCAN-D4": 39.2}, {"member": "In(CH3O)F2 + CH3OH → In(CH3O)2F + HF", "ωB97M-V": 28.1, "PW6B95-D3(BJ)": 28.0, "PBE0-D3(BJ)": 26.3, "r²SCAN-D4": 27.7}, {"member": "InF3 + CH3OH → In(CH3O)F2 + HF", "ωB97M-V": 24.8, "PW6B95-D3(BJ)": 23.7, "PBE0-D3(BJ)": 22.3, "r²SCAN-D4": 23.9}, {"member": "Ir(CH3O)2F4 + CH3OH → Ir(CH3O)3F3 + HF (Ir(CH3O)2F4 as a quartet) (Ir(CH3O)3F3 as a quartet)", "note": "Its own record has doubts.", "ωB97M-V": -27.0, "PW6B95-D3(BJ)": -30.4, "PBE0-D3(BJ)": -30.3, "r²SCAN-D4": -28.2}, {"member": "Ir(CH3O)F5 + CH3OH → Ir(CH3O)2F4 + HF (Ir(CH3O)F5 as a quartet) (Ir(CH3O)2F4 as a quartet)", "note": "Its own record has doubts.", "ωB97M-V": -54.6, "PW6B95-D3(BJ)": -58.5, "PBE0-D3(BJ)": -54.5, "r²SCAN-D4": -48.6}, {"member": "IrF6 + CH3OH → Ir(CH3O)F5 + HF (IrF6 as a quartet) (Ir(CH3O)F5 as a quartet)", "note": "Its own record has doubts.", "ωB97M-V": -63.2, "PW6B95-D3(BJ)": -69.4, "PBE0-D3(BJ)": -65.5, "r²SCAN-D4": -60.3}, {"member": "Mo(CH3O)2F4 + CH3OH → Mo(CH3O)3F3 + HF", "ωB97M-V": 3.1, "PW6B95-D3(BJ)": 1.1, "PBE0-D3(BJ)": 1.5, "r²SCAN-D4": 6.3}, {"member": "Mo(CH3O)F5 + CH3OH → Mo(CH3O)2F4 + HF", "ωB97M-V": -22.3, "PW6B95-D3(BJ)": -28.4, "PBE0-D3(BJ)": -26.5, "r²SCAN-D4": -22.6}, {"member": "MoF5 + CH3OH → Mo(CH3O)F4 + HF", "note": "Its own record has doubts.", "ωB97M-V": -27.3, "PW6B95-D3(BJ)": -31.5, "PBE0-D3(BJ)": -30.8, "r²SCAN-D4": -27.5}, {"member": "MoF6 + CH3OH → Mo(CH3O)F5 + HF", "ωB97M-V": -30.5, "PW6B95-D3(BJ)": -37.9, "PBE0-D3(BJ)": -35.6, "r²SCAN-D4": -29.4}, {"member": "MoO2F2 + CH3OH → MoO2(CH3O)F + HF", "ωB97M-V": 6.4, "PW6B95-D3(BJ)": 2.7, "PBE0-D3(BJ)": 2.1, "r²SCAN-D4": 6.3}, {"member": "MoOF4 + CH3OH → MoO(CH3O)F3 + HF", "ωB97M-V": -4.4, "PW6B95-D3(BJ)": -10.5, "PBE0-D3(BJ)": -10.4, "r²SCAN-D4": -6.3}, {"member": "Nb(CH3O)3F2 + CH3OH → Nb(CH3O)4F + HF", "note": "Its own record has doubts.", "ωB97M-V": 30.0, "PW6B95-D3(BJ)": 27.1, "PBE0-D3(BJ)": 26.5, "r²SCAN-D4": 29.7}, {"member": "Nb(CH3O)F4 + CH3OH → Nb(CH3O)2F3 + HF", "note": "Its own record has doubts.", "ωB97M-V": 15.8, "PW6B95-D3(BJ)": 13.1, "PBE0-D3(BJ)": 13.9, "r²SCAN-D4": 18.2}, {"member": "NbF5 + CH3OH → Nb(CH3O)F4 + HF", "ωB97M-V": 3.7, "PW6B95-D3(BJ)": 0.3, "PBE0-D3(BJ)": 2.0, "r²SCAN-D4": 7.4}, {"member": "Pt(CH3O)2F4 + CH3OH → Pt(CH3O)3F3 + HF (Pt(CH3O)2F4 as a triplet) (Pt(CH3O)3F3 as a triplet)", "note": "Its own record has doubts.", "ωB97M-V": -23.9, "PW6B95-D3(BJ)": -33.6, "PBE0-D3(BJ)": -35.0, "r²SCAN-D4": -41.7}, {"member": "Pt(CH3O)F5 + CH3OH → Pt(CH3O)2F4 + HF (Pt(CH3O)F5 as a triplet) (Pt(CH3O)2F4 as a triplet)", "note": "Its own record has doubts.", "ωB97M-V": -117.8, "PW6B95-D3(BJ)": -119.2, "PBE0-D3(BJ)": -114.4, "r²SCAN-D4": -106.1}, {"member": "PtF6 + CH3OH → Pt(CH3O)F5 + HF (PtF6 as a triplet) (Pt(CH3O)F5 as a triplet)", "note": "Its own record has doubts.", "ωB97M-V": -162.6, "PW6B95-D3(BJ)": -152.0, "PBE0-D3(BJ)": -144.6, "r²SCAN-D4": -124.3}, {"member": "ReF6 + CH3OH → Re(CH3O)F5 + HF", "note": "Its own record has doubts.", "ωB97M-V": -45.5, "PW6B95-D3(BJ)": -51.3, "PBE0-D3(BJ)": -48.5, "r²SCAN-D4": -41.8}, {"member": "Rh(CH3O)2F4 + CH3OH → Rh(CH3O)3F3 + HF (Rh(CH3O)2F4 as a quartet) (Rh(CH3O)3F3 as a quartet)", "ωB97M-V": -52.2, "PW6B95-D3(BJ)": -60.3, "PBE0-D3(BJ)": -55.2, "r²SCAN-D4": -36.8}, {"member": "Rh(CH3O)F5 + CH3OH → Rh(CH3O)2F4 + HF (Rh(CH3O)2F4 as a quartet)", "note": "Its own record has doubts.", "ωB97M-V": -122.6, "PW6B95-D3(BJ)": -122.9, "PBE0-D3(BJ)": -117.4, "r²SCAN-D4": -119.8}, {"member": "RhF6 + CH3OH → Rh(CH3O)F5 + HF (RhF6 as a quartet)", "note": "Its own record has doubts.", "ωB97M-V": -141.9, "PW6B95-D3(BJ)": -125.0, "PBE0-D3(BJ)": -111.3, "r²SCAN-D4": -63.8}, {"member": "Ru(CH3O)F4 + CH3OH → Ru(CH3O)2F3 + HF (Ru(CH3O)F4 as a quartet)", "note": "Its own record has doubts.", "ωB97M-V": -24.4, "PW6B95-D3(BJ)": -24.5, "PBE0-D3(BJ)": -15.9, "r²SCAN-D4": -3.0}, {"member": "RuF5 + CH3OH → Ru(CH3O)F4 + HF (RuF5 as a quartet) (Ru(CH3O)F4 as a quartet)", "note": "Its own record has doubts.", "ωB97M-V": -71.2, "PW6B95-D3(BJ)": -75.5, "PBE0-D3(BJ)": -73.4, "r²SCAN-D4": -69.4}, {"member": "RuOF4 + CH3OH → RuO(CH3O)F3 + HF", "note": "Its own record has doubts.", "ωB97M-V": -49.0, "PW6B95-D3(BJ)": -55.5, "PBE0-D3(BJ)": -55.1, "r²SCAN-D4": -55.4}, {"member": "SiF(OCH3)3 + CH3OH → Si(OCH3)4 + HF", "ωB97M-V": 36.0, "PW6B95-D3(BJ)": 38.5, "PBE0-D3(BJ)": 35.8, "r²SCAN-D4": 39.6}, {"member": "SiF3OCH3 + CH3OH → SiF2(OCH3)2 + HF", "ωB97M-V": 29.7, "PW6B95-D3(BJ)": 31.2, "PBE0-D3(BJ)": 29.7, "r²SCAN-D4": 33.4}, {"member": "SiF4 + CH3OH → SiF3OCH3 + HF", "ωB97M-V": 25.6, "PW6B95-D3(BJ)": 26.5, "PBE0-D3(BJ)": 25.4, "r²SCAN-D4": 29.3}, {"member": "Ta(CH3O)2F3 + CH3OH → Ta(CH3O)3F2 + HF", "ωB97M-V": 28.2, "PW6B95-D3(BJ)": 24.1, "PBE0-D3(BJ)": 24.4, "r²SCAN-D4": 28.8}, {"member": "Ta(CH3O)3F2 + CH3OH → Ta(CH3O)4F + HF", "note": "Its own record has doubts.", "ωB97M-V": 30.5, "PW6B95-D3(BJ)": 30.2, "PBE0-D3(BJ)": 29.8, "r²SCAN-D4": 33.1}, {"member": "TaF5 + CH3OH → Ta(CH3O)F4 + HF", "note": "Its own record has doubts.", "ωB97M-V": 7.7, "PW6B95-D3(BJ)": 4.9, "PBE0-D3(BJ)": 6.3, "r²SCAN-D4": 11.8}, {"member": "Ti(CH3O)2F2 + CH3OH → Ti(CH3O)3F + HF", "ωB97M-V": 39.2, "PW6B95-D3(BJ)": 38.5, "PBE0-D3(BJ)": 37.0, "r²SCAN-D4": 39.6}, {"member": "Ti(CH3O)3F + CH3OH → Ti(CH3O)4 + HF", "ωB97M-V": 48.2, "PW6B95-D3(BJ)": 47.0, "PBE0-D3(BJ)": 45.8, "r²SCAN-D4": 48.8}, {"member": "Ti(CH3O)F3 + CH3OH → Ti(CH3O)2F2 + HF", "ωB97M-V": 32.2, "PW6B95-D3(BJ)": 29.6, "PBE0-D3(BJ)": 29.6, "r²SCAN-D4": 33.2}, {"member": "TiF4 + CH3OH → Ti(CH3O)F3 + HF", "ωB97M-V": 20.8, "PW6B95-D3(BJ)": 15.5, "PBE0-D3(BJ)": 17.7, "r²SCAN-D4": 22.5}, {"member": "W(CH3O)2F4 + CH3OH → W(CH3O)3F3 + HF", "ωB97M-V": 7.8, "PW6B95-D3(BJ)": 3.6, "PBE0-D3(BJ)": 4.8, "r²SCAN-D4": 11.4}, {"member": "W(CH3O)F5 + CH3OH → W(CH3O)2F4 + HF", "ωB97M-V": -4.7, "PW6B95-D3(BJ)": -8.7, "PBE0-D3(BJ)": -8.2, "r²SCAN-D4": -5.5}, {"member": "WF6 + CH3OH → W(CH3O)F5 + HF", "ωB97M-V": -15.7, "PW6B95-D3(BJ)": -22.9, "PBE0-D3(BJ)": -21.0, "r²SCAN-D4": -14.5}, {"member": "WO(CH3O)2F2 + CH3OH → WO(CH3O)3F + HF", "note": "Its own record has doubts.", "ωB97M-V": 20.0, "PW6B95-D3(BJ)": 17.8, "PBE0-D3(BJ)": 17.6, "r²SCAN-D4": 21.8}, {"member": "WO(CH3O)F3 + CH3OH → WO(CH3O)2F2 + HF", "note": "Its own record has doubts.", "ωB97M-V": 11.8, "PW6B95-D3(BJ)": 8.9, "PBE0-D3(BJ)": 9.5, "r²SCAN-D4": 13.8}, {"member": "WOF4 + CH3OH → WO(CH3O)F3 + HF", "ωB97M-V": 4.5, "PW6B95-D3(BJ)": -1.1, "PBE0-D3(BJ)": -0.7, "r²SCAN-D4": 4.1}, {"member": "ZrF4 + CH3OH → Zr(CH3O)F3 + HF", "note": "Its own record has doubts.", "ωB97M-V": 29.2, "PW6B95-D3(BJ)": 26.1, "PBE0-D3(BJ)": 27.2, "r²SCAN-D4": 32.4}], "agreement": {"margin": 4.0, "all methods": {"on_each_member's_sign": {"agree": 44, "disagree": 0, "too_close_to_tell": 6}, "on_each_pair's_order": {"agree": 1097, "disagree": 9, "too_close_to_tell": 119}}, "PW6B95-D3(BJ) against ωB97M-V": {"on_each_member's_sign": {"agree": 45, "disagree": 0, "too_close_to_tell": 5}, "on_each_pair's_order": {"agree": 1108, "disagree": 0, "too_close_to_tell": 117}, "mean_difference": -2.03, "mean_absolute_difference_as_percent_of_the_mean_size": 9.5, "mean_absolute_difference_in_changes_between_members_as_percent_of_their_mean_size": 8.3}, "PBE0-D3(BJ) against ωB97M-V": {"on_each_member's_sign": {"agree": 46, "disagree": 0, "too_close_to_tell": 4}, "on_each_pair's_order": {"agree": 1114, "disagree": 2, "too_close_to_tell": 109}, "mean_difference": -0.998, "mean_absolute_difference_as_percent_of_the_mean_size": 9.7, "mean_absolute_difference_in_changes_between_members_as_percent_of_their_mean_size": 9.0}, "r²SCAN-D4 against ωB97M-V": {"on_each_member's_sign": {"agree": 47, "disagree": 0, "too_close_to_tell": 3}, "on_each_pair's_order": {"agree": 1113, "disagree": 8, "too_close_to_tell": 104}, "mean_difference": 4.25, "mean_absolute_difference_as_percent_of_the_mean_size": 14.7, "mean_absolute_difference_in_changes_between_members_as_percent_of_their_mean_size": 16.3}}}, {"quantity": "the enthalpy of the fastest path's highest saddle over the free reactants at 298 K, in kJ/mol", "methods_and_checks": ["Single points in def2-TZVPD in PySCF, on ωB97X-D3(BJ) structures (or in a few cases ωB97X-V's) that the learned potential OrbMol-v2 proposed, with harmonic thermal terms. Each is one reaction of free molecules in the gas, which was listed by rule, and the pair may react faster in another way. Against measurements on small molecules, ωB97M-V missed three of our five marks. Its reaction enthalpies are off by 7 kJ/mol on average (8%) in 27 cases with no transition metal, which passed, and by 20 (24%) in 14 with one, which missed. Its 16 rates of abstraction are off threefold on average, which passed. Its 12 other rates are off twentyfold, and their changes between like cases by 106%, which missed. The worst are its only two of transition metals: Ti(NMe2)4 with NH3 is ten million times too slow, for no known reason, and Fe(CO)4 with H2, which changes spin, 20,000 times too fast. Its 20 activation energies are off by 7 kJ/mol (42%), which missed. In that order CCSD(T), which lacks that Ti case, is off by 6%, 16%, elevenfold, eightfold and 21%. Four more cases have no calculated rate. Nearly all the rates are of silanes and germanes, and none is of Mo, W, Ru, Rh or Ir, nor of an exchange between centres, a silylation, an addition to an oxo or a transfer of O."], "members": [{"member": "Hf(CH3O)3F + CH3OH → Hf(CH3O)4 + HF", "ωB97M-V": 3.0, "PW6B95-D3(BJ)": 7.3, "PBE0-D3(BJ)": 2.0, "r²SCAN-D4": -4.0}, {"member": "Ir(CH3O)2F4 + CH3OH → Ir(CH3O)3F3 + HF (Ir(CH3O)2F4 as a quartet) (Ir(CH3O)3F3 as a quartet)", "note": "Its own record has doubts.", "ωB97M-V": 106.0, "PW6B95-D3(BJ)": 118.8, "PBE0-D3(BJ)": 131.1, "r²SCAN-D4": 158.0}, {"member": "Ir(CH3O)F5 + CH3OH → Ir(CH3O)2F4 + HF (Ir(CH3O)F5 as a quartet) (Ir(CH3O)2F4 as a quartet)", "note": "Its own record has doubts.", "ωB97M-V": 52.1, "PW6B95-D3(BJ)": 66.7, "PBE0-D3(BJ)": 81.1, "r²SCAN-D4": 108.0}, {"member": "IrF6 + CH3OH → Ir(CH3O)F5 + HF (IrF6 as a quartet) (Ir(CH3O)F5 as a quartet)", "note": "Its own record has doubts.", "ωB97M-V": 71.1, "PW6B95-D3(BJ)": 84.4, "PBE0-D3(BJ)": 101.7, "r²SCAN-D4": 125.8}, {"member": "Mo(CH3O)2F4 + CH3OH → Mo(CH3O)3F3 + HF", "ωB97M-V": 38.3, "PW6B95-D3(BJ)": 40.0, "PBE0-D3(BJ)": 40.8, "r²SCAN-D4": 28.9}, {"member": "Mo(CH3O)F5 + CH3OH → Mo(CH3O)2F4 + HF", "ωB97M-V": 35.9, "PW6B95-D3(BJ)": 36.2, "PBE0-D3(BJ)": 37.6, "r²SCAN-D4": 26.1}, {"member": "MoF5 + CH3OH → Mo(CH3O)F4 + HF", "note": "Its own record has doubts.", "ωB97M-V": -23.7, "PW6B95-D3(BJ)": -20.7, "PBE0-D3(BJ)": -24.7, "r²SCAN-D4": -36.4}, {"member": "MoF6 + CH3OH → Mo(CH3O)F5 + HF", "ωB97M-V": 39.3, "PW6B95-D3(BJ)": 37.8, "PBE0-D3(BJ)": 39.5, "r²SCAN-D4": 27.2}, {"member": "MoO2F2 + CH3OH → MoO2(CH3O)F + HF", "ωB97M-V": 7.7, "PW6B95-D3(BJ)": 10.2, "PBE0-D3(BJ)": 4.7, "r²SCAN-D4": -2.4}, {"member": "MoOF4 + CH3OH → MoO(CH3O)F3 + HF", "ωB97M-V": 4.5, "PW6B95-D3(BJ)": 7.6, "PBE0-D3(BJ)": 3.8, "r²SCAN-D4": -5.1}, {"member": "Nb(CH3O)F4 + CH3OH → Nb(CH3O)2F3 + HF", "note": "Its own record has doubts.", "ωB97M-V": -4.9, "PW6B95-D3(BJ)": -0.4, "PBE0-D3(BJ)": -4.7, "r²SCAN-D4": -13.3}, {"member": "NbF5 + CH3OH → Nb(CH3O)F4 + HF", "ωB97M-V": -4.3, "PW6B95-D3(BJ)": 0.4, "PBE0-D3(BJ)": -3.3, "r²SCAN-D4": -12.3}, {"member": "Pt(CH3O)2F4 + CH3OH → Pt(CH3O)3F3 + HF (Pt(CH3O)2F4 as a triplet) (Pt(CH3O)3F3 as a triplet)", "note": "Its own record has doubts.", "ωB97M-V": 49.0, "PW6B95-D3(BJ)": 54.6, "PBE0-D3(BJ)": 61.3, "r²SCAN-D4": 77.4}, {"member": "Pt(CH3O)F5 + CH3OH → Pt(CH3O)2F4 + HF (Pt(CH3O)F5 as a triplet) (Pt(CH3O)2F4 as a triplet)", "note": "Its own record has doubts.", "ωB97M-V": -14.3, "PW6B95-D3(BJ)": -1.1, "PBE0-D3(BJ)": 10.2, "r²SCAN-D4": 31.2}, {"member": "PtF6 + CH3OH → Pt(CH3O)F5 + HF (PtF6 as a triplet) (Pt(CH3O)F5 as a triplet)", "note": "Its own record has doubts.", "ωB97M-V": -62.2, "PW6B95-D3(BJ)": -44.8, "PBE0-D3(BJ)": -28.7, "r²SCAN-D4": -1.6}, {"member": "ReF6 + CH3OH → Re(CH3O)F5 + HF", "note": "Its own record has doubts.", "ωB97M-V": 32.7, "PW6B95-D3(BJ)": 32.4, "PBE0-D3(BJ)": 33.0, "r²SCAN-D4": 21.9}, {"member": "Rh(CH3O)2F4 + CH3OH → Rh(CH3O)3F3 + HF (Rh(CH3O)2F4 as a quartet) (Rh(CH3O)3F3 as a quartet)", "ωB97M-V": 30.5, "PW6B95-D3(BJ)": 31.9, "PBE0-D3(BJ)": 37.9, "r²SCAN-D4": 71.1}, {"member": "Rh(CH3O)F5 + CH3OH → Rh(CH3O)2F4 + HF (Rh(CH3O)2F4 as a quartet)", "note": "Its own record has doubts.", "ωB97M-V": -27.4, "PW6B95-D3(BJ)": -17.1, "PBE0-D3(BJ)": -3.6, "r²SCAN-D4": 23.7}, {"member": "RhF6 + CH3OH → Rh(CH3O)F5 + HF (RhF6 as a quartet)", "note": "Its own record has doubts.", "ωB97M-V": -67.5, "PW6B95-D3(BJ)": -48.7, "PBE0-D3(BJ)": -30.0, "r²SCAN-D4": 16.7}, {"member": "RuF5 + CH3OH → Ru(CH3O)F4 + HF (RuF5 as a quartet) (Ru(CH3O)F4 as a quartet)", "note": "Its own record has doubts.", "ωB97M-V": -90.1, "PW6B95-D3(BJ)": -86.4, "PBE0-D3(BJ)": -89.8, "r²SCAN-D4": -102.6}, {"member": "RuOF4 + CH3OH → RuO(CH3O)F3 + HF", "note": "Its own record has doubts.", "ωB97M-V": -9.7, "PW6B95-D3(BJ)": -7.1, "PBE0-D3(BJ)": -10.7, "r²SCAN-D4": -28.5}, {"member": "SiF(OCH3)3 + CH3OH → Si(OCH3)4 + HF", "ωB97M-V": 85.5, "PW6B95-D3(BJ)": 87.8, "PBE0-D3(BJ)": 86.8, "r²SCAN-D4": 80.4}, {"member": "SiF3OCH3 + CH3OH → SiF2(OCH3)2 + HF", "ωB97M-V": 73.9, "PW6B95-D3(BJ)": 76.0, "PBE0-D3(BJ)": 73.6, "r²SCAN-D4": 66.9}, {"member": "SiF4 + CH3OH → SiF3OCH3 + HF", "ωB97M-V": 73.2, "PW6B95-D3(BJ)": 74.5, "PBE0-D3(BJ)": 71.5, "r²SCAN-D4": 65.8}, {"member": "Ta(CH3O)3F2 + CH3OH → Ta(CH3O)4F + HF", "note": "Its own record has doubts.", "ωB97M-V": 4.0, "PW6B95-D3(BJ)": 7.9, "PBE0-D3(BJ)": 4.0, "r²SCAN-D4": -0.2}, {"member": "TaF5 + CH3OH → Ta(CH3O)F4 + HF", "note": "Its own record has doubts.", "ωB97M-V": -12.5, "PW6B95-D3(BJ)": -7.2, "PBE0-D3(BJ)": -9.9, "r²SCAN-D4": -17.2}, {"member": "Ti(CH3O)2F2 + CH3OH → Ti(CH3O)3F + HF", "ωB97M-V": 16.4, "PW6B95-D3(BJ)": 19.7, "PBE0-D3(BJ)": 14.7, "r²SCAN-D4": 4.7}, {"member": "Ti(CH3O)3F + CH3OH → Ti(CH3O)4 + HF", "ωB97M-V": 17.8, "PW6B95-D3(BJ)": 20.9, "PBE0-D3(BJ)": 15.5, "r²SCAN-D4": 6.1}, {"member": "Ti(CH3O)F3 + CH3OH → Ti(CH3O)2F2 + HF", "ωB97M-V": 18.3, "PW6B95-D3(BJ)": 21.5, "PBE0-D3(BJ)": 16.7, "r²SCAN-D4": 7.2}, {"member": "TiF4 + CH3OH → Ti(CH3O)F3 + HF", "ωB97M-V": 17.5, "PW6B95-D3(BJ)": 19.1, "PBE0-D3(BJ)": 15.0, "r²SCAN-D4": 6.4}, {"member": "W(CH3O)2F4 + CH3OH → W(CH3O)3F3 + HF", "ωB97M-V": 47.3, "PW6B95-D3(BJ)": 49.5, "PBE0-D3(BJ)": 49.3, "r²SCAN-D4": 38.2}, {"member": "W(CH3O)F5 + CH3OH → W(CH3O)2F4 + HF", "ωB97M-V": 49.4, "PW6B95-D3(BJ)": 51.1, "PBE0-D3(BJ)": 51.2, "r²SCAN-D4": 39.6}, {"member": "WF6 + CH3OH → W(CH3O)F5 + HF", "ωB97M-V": 53.2, "PW6B95-D3(BJ)": 52.5, "PBE0-D3(BJ)": 52.5, "r²SCAN-D4": 41.7}, {"member": "WO(CH3O)2F2 + CH3OH → WO(CH3O)3F + HF", "note": "Its own record has doubts.", "ωB97M-V": -12.2, "PW6B95-D3(BJ)": -8.0, "PBE0-D3(BJ)": -11.5, "r²SCAN-D4": -20.7}, {"member": "WO(CH3O)F3 + CH3OH → WO(CH3O)2F2 + HF", "note": "Its own record has doubts.", "ωB97M-V": -12.4, "PW6B95-D3(BJ)": -6.6, "PBE0-D3(BJ)": -10.2, "r²SCAN-D4": -18.7}, {"member": "WOF4 + CH3OH → WO(CH3O)F3 + HF", "ωB97M-V": -4.4, "PW6B95-D3(BJ)": 0.0, "PBE0-D3(BJ)": -3.9, "r²SCAN-D4": -11.0}, {"member": "ZrF4 + CH3OH → Zr(CH3O)F3 + HF", "note": "Its own record has doubts.", "ωB97M-V": -6.1, "PW6B95-D3(BJ)": -1.9, "PBE0-D3(BJ)": -6.1, "r²SCAN-D4": -11.8}], "agreement": {"margin": 4.0, "all methods": {"on_each_member's_sign": {"agree": 25, "disagree": 4, "too_close_to_tell": 8}, "on_each_pair's_order": {"agree": 536, "disagree": 73, "too_close_to_tell": 57}}, "PW6B95-D3(BJ) against ωB97M-V": {"on_each_member's_sign": {"agree": 30, "disagree": 0, "too_close_to_tell": 7}, "on_each_pair's_order": {"agree": 613, "disagree": 1, "too_close_to_tell": 52}, "mean_difference": 4.97, "mean_absolute_difference_as_percent_of_the_mean_size": 14.8, "mean_absolute_difference_in_changes_between_members_as_percent_of_their_mean_size": 10.7}, "PBE0-D3(BJ) against ωB97M-V": {"on_each_member's_sign": {"agree": 30, "disagree": 1, "too_close_to_tell": 6}, "on_each_pair's_order": {"agree": 594, "disagree": 17, "too_close_to_tell": 55}, "mean_difference": 6.04, "mean_absolute_difference_as_percent_of_the_mean_size": 20.2, "mean_absolute_difference_in_changes_between_members_as_percent_of_their_mean_size": 23.1}, "r²SCAN-D4 against ωB97M-V": {"on_each_member's_sign": {"agree": 29, "disagree": 4, "too_close_to_tell": 4}, "on_each_pair's_order": {"agree": 537, "disagree": 73, "too_close_to_tell": 56}, "mean_difference": 5.74, "mean_absolute_difference_as_percent_of_the_mean_size": 57.4, "mean_absolute_difference_in_changes_between_members_as_percent_of_their_mean_size": 55.1}}}]}